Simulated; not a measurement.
{"reaction": "ZrF4 + Si2H6 → Zr(SiH3)F3 + SiH3F", "what": "Silylation in the gas: F on Zr changes places with SiH3 on the Si of Si2H6.", "about": "One reaction of two uncharged molecules in the gas. The first is a precursor for atomic layer or chemical vapour deposition, a fragment of one or the product of its earlier exchanges, and the other a co-reactant, etchant, by-product or radical that it may meet. Such reactions run where doses overlap, and are only analogues of those on a surface. The reaction was listed by rule, so the same pair may react faster in another way, and its molecules may never have been made. Each is taken as a monomer, though some, such as BH3 and many of Al's, dimerise. Formulas show which atoms are joined, and no multiple bonds.", "method": {"program": "PySCF 2.15.1, in Gaussian basis sets with density fitting. Elements beyond Kr have scalar-relativistic core potentials, and lighter ones no relativity.", "search": "The learned potential OrbMol-v2 searched each molecule's shapes, conformers and spins. It sought the path from random guesses with the bonds half made, and by drawing the free molecules together, and followed each saddle down on both sides. Isomers of one complex are taken to interconvert freely.", "structures": "The lowest few forms of each molecule and the lowest path's saddles were relaxed in ωB97X-D3(BJ), in def2-TZVP with def2-SVP on C and H. So were that path's intermediates, and the reactants' complex and the deepest one where the potential binds them by over 34 kJ/mol, in one whole spin. That functional also gave the harmonic vibrations (by finite differences), the dipoles, the Mayer bond orders and the Hirshfeld charges, whose free atoms are spherical, spin-restricted Hartree–Fock ones.", "energies": "Single points on those structures in def2-TZVPD, with no counterpoise correction. ωB97M-V is the main method, and each molecule has the spin that is lowest in it. Open shells are unrestricted, and so is a singlet saddle, pair's complex or molecule with a partly filled d shell, where ωB97X-D3(BJ) finds that lower. Those states were tested for stability only in that functional, from which the others start. The d⁰ molecules of Cr, Ru and Os were tested too, unless a doubt says otherwise, but are taken as open shells only where all four functionals prefer that by 8 kJ/mol or more, since exact exchange favours it. Other singlet molecules are restricted and untested. r²SCAN has no exact exchange, and usually puts barriers too low. Spin–orbit coupling is left out, but for the levels of free O, OH and halogen atoms, which are from separate first-order PBE0 runs in our DFT code.", "CCSD(T)": "On restricted Hartree–Fock orbitals with a frozen core, in def2-TZVPP, plus MP2's change on going to def2-QZVPP. It isn't extrapolated to a complete basis. Transition metals' outer s and p shells, and the d shells of Ga to Br and In to I, are correlated in these valence bases with no counterpoise correction, which overbinds their saddles and complexes (by up to 26 kJ/mol, or 39%, in a few tests in MP2).", "thermal_terms": "Ideal gases at 1 bar, of rigid rotors with unscaled harmonic vibrations, each in one conformer. The entropy of modes under about 100 cm⁻¹ is damped by Grimme's formula. All the methods share these terms.", "rates": "Transition-state theory from the free reactants over each saddle, with Eckart's tunnelling. That is in series with their meeting, as hard spheres 5 Å across, and with the products' parting, by detailed balance with such a meeting (or for a single product, with its falling apart at kT/h). They're forward rates, in the limit of high pressure, with any complex in a steady state. An error of 10 kJ/mol changes one eightfold at 300 °C. The shared entropies' error can be tenfold too, and isn't in the spread."}, "known_errors": ["Against measurements on small molecules, ωB97M-V missed three of our five marks. Its reaction enthalpies are off by 7 kJ/mol on average (8%) in 27 cases with no transition metal, which passed, and by 20 (24%) in 14 with one, which missed. Its 16 rates of abstraction are off threefold on average, which passed. Its 12 other rates are off twentyfold, and their changes between like cases by 106%, which missed. The worst are its only two of transition metals: Ti(NMe2)4 with NH3 is ten million times too slow, for no known reason, and Fe(CO)4 with H2, which changes spin, 20,000 times too fast. Its 20 activation energies are off by 7 kJ/mol (42%), which missed. In that order CCSD(T), which lacks that Ti case, is off by 6%, 16%, elevenfold, eightfold and 21%. Four more cases have no calculated rate. Nearly all the rates are of silanes and germanes, and none is of Mo, W, Ru, Rh or Ir, nor of an exchange between centres, a silylation, an addition to an oxo or a transfer of O.", "In 47 random cases with a rate, most of them small, a separate search from other random starts gave one over ten times higher in 1 (2%), by 300,000 times, and over ten times lower in 2.", "DFT refines only the potential's lowest saddle for a stage, unless that fails. "], "molecules": {"ZrF4": {"spin": "singlet", "reacting_bonds": ["Zr–F 1.90 Å, order 0.92"], "charges_e": ["Zr +1.06"], "dipole_D": 0.01, "symmetry_number": 12}, "Si2H6": {"spin": "singlet", "reacting_bonds": ["Si–Si 2.33 Å, order 0.95"], "charges_e": ["Si +0.20"], "dipole_D": 0.0, "symmetry_number": 6}, "Zr(SiH3)F3": {"spin": "singlet", "reacting_bonds": ["Zr–Si 2.72 Å, order 0.92"], "charges_e": ["Zr +0.88"], "dipole_D": 0.42, "symmetry_number": 3}, "SiH3F": {"spin": "singlet", "reacting_bonds": ["Si–F 1.61 Å, order 1.06"], "charges_e": ["Si +0.43"], "dipole_D": 1.32, "symmetry_number": 3}}, "reaction_enthalpy_at_298_K_kJ_mol": {"ωB97M-V": 96.6, "PW6B95-D3(BJ)": 97.1, "PBE0-D3(BJ)": 102.7, "r²SCAN-D4": 105.4, "CCSD(T)": 96.2, "range": "9.2 kJ/mol, 9% of their mean size", "signs": "agree"}, "of_which_zero_point_kJ_mol": 0.6, "reaction_entropy_at_298_K_J_mol_K": 20.3, "ωB97M-V_reaction_free_energy_at_1_bar_kJ_mol": {"100 °C": 89.6, "200 °C": 88.5, "300 °C": 87.5, "400 °C": 86.7}, "paths": [{"whole_spin": "singlet", "tries": 216, "path": "The lowest found. A lower one may exist.", "stages": [{"saddle_between": "the reactants' complex and the products' complex, by descents in DFT", "imaginary_mode_cm-1": "226i", "enthalpy_over_the_free_reactants_at_298_K_kJ_mol": {"ωB97M-V": 134.7, "PW6B95-D3(BJ)": 125.1, "PBE0-D3(BJ)": 133.1, "r²SCAN-D4": 128.5, "CCSD(T)": 139.6, "range": "14.5 kJ/mol, 11% of their mean size", "signs": "agree"}, "of_which_zero_point_kJ_mol": 6.0, "entropy_at_298_K_J_mol_K": -152.6, "parting": ["Zr–F 2.25 Å, order 0.27", "Si–Si 2.68 Å, order 0.52"], "forming": ["Zr–Si 2.77 Å, order 0.53", "Si–F 1.73 Å, order 0.74"], "other_bonds_between_the_two": ["Zr–Si 2.87 Å, order 0.26"], "charge_on_the_first_reactants_atoms_e": -0.13, "structure_Å": "Zr 0.00 0.00 0.00; F 0.38 -1.85 -0.23; F -0.55 0.09 1.82; F -1.46 0.40 -1.14; F 1.66 0.30 -1.49; Si 1.03 2.53 0.45; H 1.47 2.91 1.82; H 1.51 3.53 -0.54; H -0.48 2.59 0.41; Si 2.79 0.63 -0.23; H 2.31 -0.30 0.85; H 3.87 -0.08 -0.97; H 3.48 1.83 0.32"}], "lowest_complexes_found": [{"what": "the products' complex", "enthalpy_over_the_free_reactants_at_298_K_kJ_mol": {"ωB97M-V": 57.0, "PW6B95-D3(BJ)": 59.0, "PBE0-D3(BJ)": 69.7, "r²SCAN-D4": 67.3, "range": "12.7 kJ/mol, 20% of their mean size", "signs": "agree"}, "entropy_at_298_K_J_mol_K": -119.6, "parting": ["Zr–F 2.38 Å, order 0.17", "Si–Si 3.80 Å, order 0.00"], "forming": ["Zr–Si 2.74 Å, order 0.90", "Si–F 1.65 Å, order 0.85"], "charge_on_the_first_reactants_atoms_e": -0.14}]}], "rates": {"°C": [100, 200, 300, 400], "log10_rate_constant_cm3_per_molecule_and_s": {"ωB97M-V": [-33.3, -29.1, -26.4, -24.5], "PW6B95-D3(BJ)": [-31.9, -28.1, -25.6, -23.8], "PBE0-D3(BJ)": [-33.0, -29.0, -26.3, -24.4], "r²SCAN-D4": [-32.4, -28.5, -25.9, -24.0], "CCSD(T)": [-34.0, -29.7, -26.9, -24.9], "range": [2.1, 1.6, 1.3, 1.1]}, "ωB97M-V_log10_chance_per_collision": [-23.8, -19.7, -17.0, -15.1], "ωB97M-V_limited_at_300_°C_by": "a saddle", "ωB97M-V_tunnelling_factor_at_the_highest_saddle": [1.0, 1.0, 1.0, 1.0]}, "run_times": ["search over shapes, conformers and spins, with the learned potential OrbMol-v2, 4 runs (5 to 8 atoms): 13 to 18 s each on 4 vCPUs (AMD EPYC, Intel Xeon).", "ωB97X-D3(BJ) relaxations and vibrations, and single points in four functionals, in PySCF, 2 runs (5 to 8 atoms): 78 to 253 s each on 8 vCPUs (AMD EPYC).", "ωB97X-D3(BJ) relaxations and vibrations, and single points in four functionals, in PySCF, 2 runs (5 to 8 atoms): 30 to 60 s each on 4 vCPUs (AMD EPYC).", "search for a reaction's path, with the learned potential OrbMol-v2, 2 runs (13 atoms): 237 to 547 s each on 16 vCPUs (AMD EPYC).", "ωB97X-D3(BJ) saddle search and vibrations, and single points in four functionals, in PySCF (13 atoms): 2,610 s on 8 vCPUs (Intel Xeon).", "ωB97X-D3(BJ) relaxation of a complex, its vibrations, and single points in four functionals, in PySCF (13 atoms): 984 s on 8 vCPUs (AMD EPYC).", "CCSD(T) in a triple-zeta basis, and MP2 in that and a quadruple-zeta one, in PySCF (13 atoms): 2,831 s on 16 vCPUs (AMD EPYC).", "CCSD(T) in a triple-zeta basis, and MP2 in that and a quadruple-zeta one, in PySCF, 2 runs (5 to 8 atoms): 151 to 377 s each on 8 vCPUs (AMD EPYC).", "CCSD(T) in a triple-zeta basis, and MP2 in that and a quadruple-zeta one, in PySCF, 2 runs (5 to 8 atoms): 18 to 59 s each on 4 vCPUs (AMD EPYC)."]}